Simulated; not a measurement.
{"property": "wetting of a surface by a metal: the energies of its first pseudomorphic layers", "metal": "Ir", "substrate": "Nb(100)", "series": ["Whole layers on Nb(100), by the metal", "Whole layers of Ir, by the substrate"], "slab": "The slab was cut from the bulk crystal, and its lowest 2 atoms are held. Its cell has 10 atoms.", "method": "Plane-wave PAW DFT, with a dipole correction, a 15×15 k-mesh and 0.15 eV of Gaussian smearing, from which the energies are extrapolated to none. r²SCAN+rVV10 (cutoff 570 eV) chose the structures. PBEsol (420 eV), rev-vdW-DF2 (420 eV) and RPBE (420 eV) relaxed those again wherever they give a value, with no wider search. Each of these has its own lattice constant. In the DFT code each final energy had a search for lower electronic states with collinear spins, which doesn't try every magnetic order. There is no spin–orbit, zero-point or thermal term, and no vibrations were calculated. The free atom is in each method's lowest state, which needn't be the real atom's.", "search": "Each layer has one atom in the face's smallest cell. It was relaxed from each deep hollow of the best stack so far. The stacks of two and three were also built whole on the clean slab, with each layer in either of its two deepest places, and relaxed. Each method then relaxed the best again from a shifted start with no symmetry, while the other places may be saddles. The buried layer began as the first, with its atom and the substrate's top one swapped. The face's smallest cell allows nothing with a longer period, such as a slightly denser or looser layer, a dislocation, a ripple, or an alloy or antiferromagnetic order within a layer, any of which could lie lower. The clean face is unreconstructed too, which favours wetting where the real one reconstructs.", "definitions": "A layer's energy is the best stack's with it less the best without it, for each atom, over the unstrained bulk metal. If the first is negative, a whole layer is lower than large islands on this bare surface, so the metal wets it in equilibrium. If it's positive, this pseudomorphic layer alone doesn't wet.", "known_errors": "This method missed our own mark against measurements. In r²SCAN+rVV10 the first layer's sign gave the observed growth in 29 of 35 pairs, and wrongly said 'wets' in 1 and 'does not wet' in 5, while guessing that metals alone are wetted gets 29. Most of the latter misses are cobalt's. Real growth needn't be in equilibrium, and no nitride or carbide was among those pairs. On twelve of their own faces, metals' layers, which should be zero, were within 0.04 eV of it (about 1% of their cohesive energies). The smallest cell can hold a layer that isn't stable. ", "layers'_energies_over_the_bulk_metal_eV": {"layer 1": {"r²SCAN+rVV10": -1.02, "PBEsol": -0.93, "rev-vdW-DF2": -1.03, "RPBE": -1.09}, "layer 2": {"r²SCAN+rVV10": 1.05, "PBEsol": 1.0, "rev-vdW-DF2": 0.98, "RPBE": 0.92}, "layer 3": {"r²SCAN+rVV10": 0.44, "PBEsol": 0.46, "rev-vdW-DF2": 0.41, "RPBE": 0.41}}, "agreement_on_the_sign": {"layer 1": "all 4 methods agree", "layer 2": "all 4 methods agree", "layer 3": "all 4 methods agree"}, "first_layer's_change_of_the_surface_energy_J_per_m2": {"r²SCAN+rVV10": -1.51, "PBEsol": -1.39, "rev-vdW-DF2": -1.52, "RPBE": -1.58}, "first_layer's_binding_against_free_atoms_eV": {"r²SCAN+rVV10": 8.6, "PBEsol": 9.3, "rev-vdW-DF2": 8.74, "RPBE": 7.62}, "first_layer_buried_under_the_substrate's_top_layer_over_lying_on_it_eV": {"r²SCAN+rVV10": 0.3, "PBEsol": 0.27, "rev-vdW-DF2": 0.32, "RPBE": 0.38}, "free_atom's_unpaired_electrons": {"r²SCAN+rVV10": 3.0, "PBEsol": 3.0, "rev-vdW-DF2": 3.0, "RPBE": 3.0}, "bulk_metal_cohesive_energy_eV": {"r²SCAN+rVV10": 7.58, "PBEsol": 8.38, "rev-vdW-DF2": 7.71, "RPBE": 6.53}, "in_r²SCAN+rVV10": {"surface_cell_ang": [[3.294, 0.0], [0.0, 3.294]], "bulk_metal": "fcc, with a = 3.834 Å", "principal_strains_of_the_layers_percent": {"against its own fcc (100)": [21.5, 21.5], "against bcc (100) at the same volume per atom": [8.2, 8.2]}, "clean_slab": {"work_function_eV": 3.65}, "with 1 layer": {"neighbours_beneath_from_the_first_layer_up": ["4 Nb at 2.61 Å and 1 Nb at 2.96 Å, and straight above Nb at a depth of 2.96 Å"], "bader_charges_from_the_first_layer_up_e": [-1.12], "Hirshfeld_moments_from_the_first_layer_up_muB": [0.0], "top_layer's_d_band_centre_within_-10_to_8_eV_of_the_Fermi_level_eV": -1.99, "work_function_eV": 4.52, "atoms_ang": ["Nb 0.000 0.000 2.000", "Nb 1.647 1.647 3.647", "Nb 0.002 0.002 5.242", "Nb 1.654 1.654 6.951", "Nb 0.014 0.014 8.579", "Nb 1.664 1.664 10.213", "Nb 0.018 0.018 11.885", "Nb 1.663 1.663 13.534", "Nb 0.014 0.014 15.099", "Nb 1.661 1.661 16.871", "Ir 3.308 3.308 18.056"]}, "with 2 layers": {"neighbours_beneath_from_the_first_layer_up": ["4 Nb at 2.75 Å and 1 Nb at 3.16 Å, and straight above Nb at a depth of 3.16 Å", "1 Nb at 2.55 Å and 4 Ir at 2.57 Å, and straight above Nb at a depth of 2.55 Å"], "bader_charges_from_the_first_layer_up_e": [-0.66, -0.25], "Hirshfeld_moments_from_the_first_layer_up_muB": [0.1, 0.1], "top_layer's_d_band_centre_within_-10_to_8_eV_of_the_Fermi_level_eV": -2.06, "work_function_eV": 4.82, "atoms_ang": ["Nb 0.000 0.000 2.000", "Nb 1.647 1.647 3.647", "Nb 0.000 0.000 5.242", "Nb 1.645 1.645 6.950", "Nb -0.004 -0.004 8.578", "Nb 1.641 1.641 10.210", "Nb -0.008 -0.008 11.884", "Nb 1.637 1.637 13.521", "Nb -0.011 -0.011 15.121", "Nb 1.636 1.636 16.825", "Ir 3.283 3.283 18.285", "Ir 4.930 4.930 19.373"]}, "with 3 layers": {"neighbours_beneath_from_the_first_layer_up": ["4 Nb at 2.68 Å and 1 Nb at 3.06 Å, and straight above Nb at a depth of 3.06 Å", "4 Ir at 2.84 Å and 1 Nb at 2.94 Å, and straight above Nb at a depth of 2.94 Å", "4 Ir at 2.53 Å and 1 Ir at 2.62 Å, and straight above Ir at a depth of 2.62 Å"], "bader_charges_from_the_first_layer_up_e": [-0.89, -0.1, -0.05], "Hirshfeld_moments_from_the_first_layer_up_muB": [0.03, 0.45, 0.61], "top_layer's_d_band_centre_within_-10_to_8_eV_of_the_Fermi_level_eV": -2.26, "work_function_eV": 4.64, "atoms_ang": ["Nb 0.000 0.000 2.000", "Nb 1.647 1.647 3.647", "Nb 0.000 0.000 5.242", "Nb 1.647 1.647 6.951", "Nb -0.001 -0.001 8.579", "Nb 1.646 1.646 10.215", "Nb 0.000 0.000 11.887", "Nb 1.647 1.647 13.524", "Nb 0.000 0.000 15.129", "Nb 1.647 1.647 16.872", "Ir 3.294 3.294 18.193", "Ir 4.941 4.941 19.817", "Ir 6.588 6.588 20.816"]}, "with the buried layer": {"top_atoms_ang": ["Nb 1.650 1.650 13.477", "Nb 0.002 0.002 15.067", "Ir 1.649 1.649 16.722", "Nb 3.296 3.296 17.933"]}}, "run_times": ["r²SCAN+rVV10 relaxation of a bulk metal in the DFT code, 2 runs (1 atoms): 10 to 12 s each on 8 vCPUs (AMD EPYC).", "r²SCAN+rVV10 relaxation of a clean slab (10 atoms): 132 s on 16 vCPUs (AMD EPYC).", "r²SCAN+rVV10 relaxation of whole layers, with the search for lower states, in the DFT code, 16 runs (11 to 13 atoms): 259 to 9,497 s each on 8 vCPUs (AMD EPYC, AMD EPYC 9755, Intel Xeon).", "r²SCAN+rVV10 relaxation of whole layers from a shifted start, with no symmetry, in the DFT code, 8 runs (11 to 13 atoms): 164 to 957 s each on 8 vCPUs (AMD EPYC).", "PBEsol relaxation of a bulk metal in the DFT code, 2 runs (1 atoms): 8 s each on 8 vCPUs (AMD EPYC).", "PBEsol relaxation of a clean slab (10 atoms): 10 s on 16 vCPUs (AMD EPYC).", "PBEsol relaxation of whole layers, with the search for lower states, in the DFT code, 4 runs (11 to 13 atoms): 67 to 183 s each on 8 vCPUs (AMD EPYC).", "PBEsol relaxation of whole layers from a shifted start, with no symmetry, in the DFT code, 4 runs (11 to 13 atoms): 53 to 147 s each on 8 vCPUs (AMD EPYC).", "rev-vdW-DF2 relaxation of a bulk metal in the DFT code, 2 runs (1 atoms): 7 to 9 s each on 8 vCPUs (AMD EPYC).", "rev-vdW-DF2 relaxation of a clean slab (10 atoms): 12 s on 16 vCPUs (AMD EPYC).", "rev-vdW-DF2 relaxation of whole layers, with the search for lower states, in the DFT code, 4 runs (11 to 13 atoms): 81 to 238 s each on 8 vCPUs (AMD EPYC, Intel Xeon).", "rev-vdW-DF2 relaxation of whole layers from a shifted start, with no symmetry, in the DFT code, 4 runs (11 to 13 atoms): 61 to 261 s each on 8 vCPUs (AMD EPYC).", "RPBE relaxation of a bulk metal in the DFT code, 2 runs (1 atoms): 8 to 9 s each on 8 vCPUs (AMD EPYC).", "RPBE relaxation of a clean slab (10 atoms): 11 s on 16 vCPUs (AMD EPYC).", "RPBE relaxation of whole layers, with the search for lower states, in the DFT code, 4 runs (11 to 13 atoms): 77 to 165 s each on 8 vCPUs (AMD EPYC).", "RPBE relaxation of whole layers from a shifted start, with no symmetry, in the DFT code, 4 runs (11 to 13 atoms): 68 to 225 s each on 8 vCPUs (AMD EPYC).", "r²SCAN+rVV10 single point of a clean slab, with the search for lower states, in the DFT code (10 atoms): 160 s on 16 vCPUs (AMD EPYC).", "r²SCAN+rVV10 states of a free atom in the DFT code (1 atoms): 242 s on 8 vCPUs (AMD EPYC).", "PBEsol single point of a clean slab, with the search for lower states, in the DFT code (10 atoms): 41 s on 16 vCPUs (AMD EPYC).", "PBEsol states of a free atom in the DFT code (1 atoms): 30 s on 8 vCPUs (AMD EPYC).", "rev-vdW-DF2 single point of a clean slab, with the search for lower states, in the DFT code (10 atoms): 47 s on 16 vCPUs (AMD EPYC).", "rev-vdW-DF2 states of a free atom in the DFT code (1 atoms): 164 s on 8 vCPUs (AMD EPYC).", "RPBE single point of a clean slab, with the search for lower states, in the DFT code (10 atoms): 49 s on 16 vCPUs (AMD EPYC).", "RPBE states of a free atom in the DFT code (1 atoms): 49 s on 8 vCPUs (AMD EPYC)."]}